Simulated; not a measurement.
{"series": "The slip by [0 1 0] on (1 0 1) in MnP-type crystals", "what_changes": "the crystal", "about": "These values are gathered from the members' own records, and the series may have further members that aren't given here. A pair of members is compared in the methods that have both. The methods disagree on it if two put it in opposite orders, each by more than any stated margin, and it's otherwise too close to tell if one is within that margin. Signs are counted likewise. A percentage is null where the mean size is within the margin. Agreement between methods doesn't show that they're right.", "quantities": [{"quantity": "the highest energy on the straight path, in mJ/m²", "methods_and_checks": ["r²SCAN relaxed a member in the DFT code, with plane waves and PAW, and any other functional is a single point on that structure, scaled to its own volume but for HSE06 and TASK. The energy of slip hasn't been checked against measurements."], "members": [{"member": "NiSi", "r2SCAN": 1574.0, "PBEsol": 1611.0, "RPBE": 1362.0, "LDA": 1654.0}, {"member": "NiGe", "r2SCAN": 1259.0, "PBEsol": 1308.0, "RPBE": 1045.0, "LDA": 1365.0}, {"member": "PdSi", "r2SCAN": 1041.0, "PBEsol": 1133.0, "RPBE": 912.0, "LDA": 1162.0}, {"member": "PdGe", "r2SCAN": 906.0, "PBEsol": 992.0, "RPBE": 745.0, "LDA": 1038.0}, {"member": "IrSi", "r2SCAN": 1486.0, "PBEsol": 1466.0, "RPBE": 1305.0, "LDA": 1503.0}, {"member": "PtSi", "r2SCAN": 713.0, "PBEsol": 829.0, "RPBE": 636.0, "LDA": 822.0}, {"member": "PtGe", "r2SCAN": 657.0, "PBEsol": 781.0, "RPBE": 551.0, "LDA": 797.0}], "agreement": {"margin": 5.0, "all methods": {"on_each_member's_sign": {"agree": 7, "disagree": 0}, "on_each_pair's_order": {"agree": 21, "disagree": 0}}, "PBEsol against r2SCAN": {"on_each_member's_sign": {"agree": 7, "disagree": 0}, "on_each_pair's_order": {"agree": 21, "disagree": 0}, "mean_difference": 69.1, "mean_absolute_difference_as_percent_of_the_mean_size": 6.9, "mean_absolute_difference_in_changes_between_members_as_percent_of_their_mean_size": 13.6}, "RPBE against r2SCAN": {"on_each_member's_sign": {"agree": 7, "disagree": 0}, "on_each_pair's_order": {"agree": 21, "disagree": 0}, "mean_difference": -154.0, "mean_absolute_difference_as_percent_of_the_mean_size": 14.1, "mean_absolute_difference_in_changes_between_members_as_percent_of_their_mean_size": 14.5}, "LDA against r2SCAN": {"on_each_member's_sign": {"agree": 7, "disagree": 0}, "on_each_pair's_order": {"agree": 21, "disagree": 0}, "mean_difference": 101.0, "mean_absolute_difference_as_percent_of_the_mean_size": 9.2, "mean_absolute_difference_in_changes_between_members_as_percent_of_their_mean_size": 10.5}}}, {"quantity": "the highest energy on the path that relaxes sideways, in mJ/m²", "methods_and_checks": ["r²SCAN relaxed a member in the DFT code, with plane waves and PAW, and any other functional is a single point on that structure, scaled to its own volume but for HSE06 and TASK. The energy of slip hasn't been checked against measurements."], "members": [{"member": "NiSi", "r2SCAN": 1415.0, "PBEsol": 1444.0, "RPBE": 1212.0, "LDA": 1514.0}, {"member": "PdSi", "r2SCAN": 972.0, "PBEsol": 1016.0, "RPBE": 815.0, "LDA": 1078.0}, {"member": "IrSi", "r2SCAN": 1055.0, "PBEsol": 1029.0, "RPBE": 915.0, "LDA": 1055.0}, {"member": "PtSi", "r2SCAN": 586.0, "PBEsol": 689.0, "RPBE": 532.0, "LDA": 681.0}, {"member": "PtGe", "r2SCAN": 499.0, "PBEsol": 593.0, "RPBE": 424.0, "LDA": 607.0}], "agreement": {"margin": 5.0, "all methods": {"on_each_member's_sign": {"agree": 5, "disagree": 0}, "on_each_pair's_order": {"agree": 9, "disagree": 1}}, "PBEsol against r2SCAN": {"on_each_member's_sign": {"agree": 5, "disagree": 0}, "on_each_pair's_order": {"agree": 10, "disagree": 0}, "mean_difference": 48.8, "mean_absolute_difference_as_percent_of_the_mean_size": 6.5, "mean_absolute_difference_in_changes_between_members_as_percent_of_their_mean_size": 14.0}, "RPBE against r2SCAN": {"on_each_member's_sign": {"agree": 5, "disagree": 0}, "on_each_pair's_order": {"agree": 10, "disagree": 0}, "mean_difference": -126.0, "mean_absolute_difference_as_percent_of_the_mean_size": 13.9, "mean_absolute_difference_in_changes_between_members_as_percent_of_their_mean_size": 16.5}, "LDA against r2SCAN": {"on_each_member's_sign": {"agree": 5, "disagree": 0}, "on_each_pair's_order": {"agree": 9, "disagree": 1}, "mean_difference": 81.6, "mean_absolute_difference_as_percent_of_the_mean_size": 9.0, "mean_absolute_difference_in_changes_between_members_as_percent_of_their_mean_size": 9.9}}}]}